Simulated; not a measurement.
{"formula": "RhSi2", "space_group": "Cmce", "property": "orbital make-up of the electronic states", "method": {"name": "r²SCAN, with Löwdin's projections of the states", "program": "our DFT code", "known_error": "In our tests on 61 crystals, our DFT code and VASP agreed within 0.05 eV on a centre and 1 point on a share nine times in ten, but another choice of orbitals often changes a share by 10 to 60% of itself, and typically moves a centre by 0.1 eV, or by 0.3 for an early metal's d and 0.7 for a metal's p."}, "notes": ["Our DFT code projects the states on free atoms' orbitals, made orthogonal by Löwdin's method, and our own script averages over energy, so counts and shares are approximate.", "A shell's centre is the mean energy of the middle 80% of its filled states, over all its element's atoms, and its marks are the means around their 10% and 90% points. Its count includes its share of the bonds, so a formally empty shell has one too.", "Energies are from the Fermi level, and states are counted down to −12 eV, or −17 for Si 3p. A shell may have gaps between its marks, so its centre is a mean and needn't be a level. Weight in a distant band can pull a mark far out, and the centre too.", "Densities of states are of both spins, and are converged to about 5%, except beside narrow peaks and in dips. Those at the Fermi level are averaged over about 0.1 eV, so beside a steep edge they take in its tail.", "The rest of the states lies in shells that aren't named, such as most elements' outer s, or in no orbital, as between the atoms. Most metals' empty p shells aren't projected on, so their neighbours' counts and shares take in part of that weight."], "values": {"filled_shells": {"Rh 4d": {"electrons_per_atom": 8.4, "centre_eV": -3.78, "lower_mark_eV": -6.7, "upper_mark_eV": -1.6}, "Si 3p": {"electrons_per_atom": 2.6, "centre_eV": -4.3, "lower_mark_eV": -9.0, "upper_mark_eV": -0.9}}, "states_at_the_fermi_level_per_eV_per_atom": 0.19, "mean_states_per_eV_per_atom_in_ranges_from_the_fermi_level": {"−1.5 to 0 eV": 0.43, "−0.3 to 0 eV": 0.25, "0 to 0.3 eV": 0.2, "0 to 1.5 eV": 0.2}, "shares_at_the_fermi_level_percent": {"Si 3p": 48, "Rh 4d": 35, "the rest": 17}, "states_at_the_fermi_level_per_eV_per_atom_of_its_element": {"Rh 4d": 0.2, "Si 3p": 0.13}}, "structure": {"cell": {"a": 11.128, "b": 5.578, "c": 5.582}, "sites": [["Rh", "8d", 0.1207, 0, 0], ["Si", "8e", 0.25, 0.2466, 0.25], ["Si", "8f", 0, 0.1506, 0.3499]], "relaxed_in": "r²SCAN", "starting_structure": "a guess, made by putting other elements into another crystal's structure, and relaxing or resizing it with learned potentials"}, "ground_state": {"method": "r²SCAN", "program": "our DFT code", "energy_above_hull_meV_per_atom": 80, "magnetic_order": "none"}, "notes_on_the_results": {"notes": ["Within 1.5 eV of the Fermi level the density of states, per eV and atom and averaged over about 0.1 eV, is highest (0.64) at the lower end of that range. Within 1.5 eV of the Fermi level it is lowest (0.12) at +0.65 eV."]}, "run_times": {"this_property": ["Our DFT code, r²SCAN single point with density of states (12 atoms, 7×7×7 k-mesh, 2,028-point k-mesh for the density of states): 38 s on 16 vCPUs (Intel Xeon)."]}}